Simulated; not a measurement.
{"formula": "Ra2ZnIrO6", "space_group": "Fm-3m", "property": "effective masses", "method": {"name": "r²SCAN without spin–orbit coupling or phonons, as the bare bands' conductivity masses, averaged over each edge's carriers at 300 K", "program": "The DFT code and BoltzTraP2 26.3.1"}, "notes": ["The distance to the next band is the least at one k-point, among the states within 0.1 eV of the edge.", "The masses are averaged over magnetic domains.", "Spin–orbit coupling on its heavy atoms can change the masses markedly.", "The moments are held in their order, which a real crystal may have lost at 300 K. Another order, even of nearly the same energy, can halve or double a heavy mass.", "The remaining notes are on the crystal's structure and ground state.", "Nearly all the compounds of Ra from which the hull is built are copies of like elements' compounds, so a missing competing phase is likelier than usual.", "With spin–orbit coupling a gap in r²SCAN is usually too narrow, so it needn't be nearer the real one than the gap without.", "The magnetic orders were compared without spin–orbit coupling, which is strong on Ir, and can change which is lowest.", "r²SCAN can choose the wrong magnetic order, or give one to a crystal that really has none."], "caution": "Some of these results are doubtful; see the notes after them.", "values": {"electron_mass_mₑ": 1.9, "electron_density_of_states_mass_mₑ": 1.7, "effective_density_of_conduction_states_at_300_K_per_cm3": 5.3e+19, "distance_to_the_next_conduction_band_of_its_spin_eV": 0.27, "hole_mass_mₑ": 3.1, "hole_density_of_states_mass_mₑ": 7.7, "effective_density_of_valence_states_at_300_K_per_cm3": 5.4e+20, "distance_to_the_next_valence_band_of_its_spin_eV": 0.0}, "structure": {"cell": {"a": 8.215}, "sites": [["Ra", "8c", 0.25, 0.25, 0.25], ["Zn", "4a", 0, 0, 0], ["Ir", "4b", 0.5, 0.5, 0.5], ["O", "24e", 0.2621, 0, 0]], "relaxed_in": "r²SCAN", "starting_structure": "a guess, made by putting other elements into another crystal's structure, with its cell estimated from like compounds, by learned potentials and a fit to DFT's volumes"}, "ground_state": {"method": "r²SCAN", "program": "dft", "energy_above_hull_meV_per_atom": 3, "magnetic_order": "antiferromagnetic"}, "notes_on_the_results": {"notes": ["Two bands of one spin meet at the valence top, to within 5 meV.", "The gap of these bands, 0.71 eV, is well under HSE06's, 1.83, so their edges may be other states than the real ones, or have other shapes.", "The magnetic cell is twice as large as the crystal's primitive cell. That folds the bands, so the next band can be the same one, brought from another wavevector.", "The remaining notes are on the crystal's structure and ground state.", "Without a U, the gap in r²SCAN of a compound with moments on an open d shell can be several times too narrow."], "on_the_method": {"known_error": "We have no test on magnets or on bands as narrow as its holes', whose masses depend strongly on the functional, and whose real carriers often hop as small polarons."}}, "run_times": {"this_property": ["r²SCAN single point with band energies, 5 runs (20 atoms, 150 k-points, spin-polarised): from 13 s (bands at 30 k-points) to 2.5 min (bands at 320 k-points) on 16 vCPUs, summing to 6.1 min.", "BoltzTraP2, band interpolation and Boltzmann transport (20 atoms, 12 bands, 472 irreducible k-points): 6 s on 4 vCPUs (Intel Xeon).", "Together these used 98 vCPU-minutes."]}}